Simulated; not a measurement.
{"formula": "Y3Ga5TiO14", "space_group": "P321", "property": "orbital make-up of the electronic states", "method": {"name": "r²SCAN, with Löwdin's projections of the states", "program": "our DFT code", "known_error": "In our tests on 61 crystals, our DFT code and VASP agreed within 0.05 eV on a centre and 1 point on a share nine times in ten, but another choice of orbitals often changes a share by 10 to 60% of itself, and typically moves a centre by 0.1 eV, or by 0.3 for an early metal's d and 0.7 for a metal's p."}, "notes": ["Our DFT code projects the states on free atoms' orbitals, made orthogonal by Löwdin's method, and our own script averages over energy, so counts and shares are approximate.", "A shell's centre is the mean energy of the middle 80% of its filled states, over all its element's atoms, and its marks are the means around their 10% and 90% points. Its count includes its share of the bonds, so a formally empty shell has one too.", "What a shell has below the lowest energy that is counted, as in the 2s bands of N, O and F, is left out, so its count can be short.", "Energies are from the valence-band top, and states are counted down to −12 eV, or −17 for Ga 4s. A shell may have gaps between its marks, so its centre is a mean and needn't be a level. Weight in a distant band can pull a mark far out, and the centre too.", "The shares of the highest filled and the lowest empty state are means over any states that are degenerate with them. Those within 0.3 eV can differ, since a flatter band nearby can outweigh that state.", "The rest of the states lies in shells that aren't named, such as most elements' outer s, or in no orbital, as between the atoms. Most metals' empty p shells aren't projected on, so their neighbours' counts and shares take in part of that weight.", "The d shell of Y is wide enough to take in part of the neighbours' states, so its weight in the filled states can be too high.", "The remaining notes are on the crystal's structure and ground state.", "In a wide-gap oxide of Ti, V, Nb, Ta, Mo or W, the gap in r²SCAN is typically 0 to 15% below the measured edge of absorption, by our tests."], "values": {"filled_shells": {"Y 4d": {"electrons_per_atom": 1.1, "centre_eV": -2.3, "lower_mark_eV": -4.5, "upper_mark_eV": -0.8}, "Ga 4s": {"electrons_per_atom": 0.5, "centre_eV": -5.14, "lower_mark_eV": -6.8, "upper_mark_eV": -3.3}, "Ga 4p": {"electrons_per_atom": 0.7, "centre_eV": -3.1, "lower_mark_eV": -4.5, "upper_mark_eV": -1.5}, "Ti 3d": {"electrons_per_atom": 1.9, "centre_eV": -2.83, "lower_mark_eV": -4.6, "upper_mark_eV": -1.0}, "O 2p": {"electrons_per_atom": 4.9, "centre_eV": -1.9, "lower_mark_eV": -4.4, "upper_mark_eV": -0.4}}, "shares_within_0.3_eV_of_the_valence_band_top_percent": {"O 2p": 95, "Y 4d": 1, "Ti 3d": 1, "the rest": 2}, "shares_within_0.3_eV_of_the_conduction_band_bottom_percent": {"Ti 3d": 80, "O 2p": 9, "Ga 4s": 5, "Ga 4p": 2, "Y 4d": 1, "the rest": 3}, "shares_of_the_highest_filled_state_percent": {"O 2p": 98, "the rest": 2}, "shares_of_the_lowest_empty_state_percent": {"Ti 3d": 76, "Ga 4s": 8, "O 2p": 5, "Ga 4p": 3, "Y 4d": 2, "the rest": 6}}, "structure": {"cell": {"a": 7.952, "c": 5.037}, "sites": [["Y", "3e", 0.422, 0, 0], ["Ga", "2d", "1/3", "2/3", 0.4629], ["Ga", "3f", 0.76, 0, 0.5], ["Ti", "1a", 0, 0, 0], ["O", "2d", "1/3", "2/3", 0.8203], ["O", "6g", 0.0664, 0.2206, 0.76], ["O", "6g", 0.1334, 0.674, 0.2875]], "relaxed_in": "r²SCAN", "starting_structure": "a guess, made by putting other elements into a known structure and scaling its cell"}, "ground_state": {"method": "r²SCAN", "program": "our DFT code", "energy_above_hull_meV_per_atom": 54, "magnetic_order": "none"}, "run_times": {"this_property": ["Our DFT code, r²SCAN single point with density of states (23 atoms, 80 k-points, 704-point k-mesh for the density of states): 42 s on 16 vCPUs (AMD EPYC)."]}}